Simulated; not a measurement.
{"formula": "Sc2Cr2C3", "space_group": "C2/m", "property": "orbital make-up of the electronic states", "method": {"name": "r²SCAN, with Löwdin's projections of the states", "program": "our DFT code", "known_error": "In our tests on 61 crystals, our DFT code and VASP agreed within 0.05 eV on a centre and 1 point on a share nine times in ten, but another choice of orbitals often changes a share by 10 to 60% of itself, and typically moves a centre by 0.1 eV, or by 0.3 for an early metal's d and 0.7 for a metal's p."}, "notes": ["Our DFT code projects the states on free atoms' orbitals, made orthogonal by Löwdin's method, and our own script averages over energy, so counts and shares are approximate.", "A shell's centre is the mean energy of the middle 80% of its filled states, over all its element's atoms, and its marks are the means around their 10% and 90% points. Its count includes its share of the bonds, so a formally empty shell has one too.", "Energies are from the Fermi level, and states are counted down to −17 eV. A shell may have gaps between its marks, so its centre is a mean and needn't be a level. Weight in a distant band can pull a mark far out, and the centre too.", "Densities of states are of both spins, and are converged to about 5%, except beside narrow peaks and in dips. Those at the Fermi level are averaged over about 0.1 eV, so beside a steep edge they take in its tail.", "The rest of the states lies in shells that aren't named, such as most elements' outer s, or in no orbital, as between the atoms. Most metals' empty p shells aren't projected on, so their neighbours' counts and shares take in part of that weight.", "The d shell of Sc is wide enough to take in part of the neighbours' states, so its weight in the filled states and at the Fermi level can be too high."], "caution": "The crystal's structure or ground state is in some doubt; see the notes after the results.", "structure": {"cell": {"a": 10.764, "b": 3.131, "c": 5.323, "beta": 112.31}, "sites": [["Sc", "4i", 0.3882, 0, 0.1652], ["Cr", "4i", 0.1594, 0, 0.324], ["C", "2a", 0, 0, 0], ["C", "4i", 0.244, 0, 0.7275]], "relaxed_in": "r²SCAN", "starting_structure": "a guess, made by putting other elements into another crystal's structure, and relaxing or resizing it with learned potentials"}, "values": {"filled_shells": {"Sc 3d": {"electrons_per_atom": 1.8, "centre_eV": null, "lower_mark_eV": null, "upper_mark_eV": -0.4}, "Cr 3d": {"electrons_per_atom": 5.0, "centre_eV": -2.56, "lower_mark_eV": -6.5, "upper_mark_eV": -0.4}, "C 2p": {"electrons_per_atom": 3.3, "centre_eV": -3.43, "lower_mark_eV": -5.0, "upper_mark_eV": -1.8}}, "states_at_the_fermi_level_per_eV_per_atom": 0.29, "mean_states_per_eV_per_atom_in_ranges_from_the_fermi_level": {"−1.5 to 0 eV": 0.57, "−0.3 to 0 eV": 0.47, "0 to 0.3 eV": 0.31, "0 to 1.5 eV": 0.5}, "shares_at_the_fermi_level_percent": {"Cr 3d": 58, "Sc 3d": 23, "C 2p": 12, "the rest": 7}, "states_at_the_fermi_level_per_eV_per_atom_of_its_element": {"Sc 3d": 0.23, "Cr 3d": 0.59, "C 2p": 0.082}}, "ground_state": {"method": "r²SCAN", "program": "our DFT code", "energy_above_hull_meV_per_atom": 0, "magnetic_order": "antiferromagnetic"}, "notes_on_the_results": {"notes": ["Part of Sc 3d lies far down, among the s bands, which pull its lower mark down to −8.6 eV, and can pull its centre too, which comes out at −2.71 eV, so neither is given as a value.", "Within 1.5 eV of the Fermi level the density of states, per eV and atom and averaged over about 0.1 eV, is highest (0.78) at −0.60 eV. It stays above half of that from −1.33 to −0.08 eV. Within 1.5 eV of the Fermi level it is lowest (0.15) at the lower end of that range.", "The remaining notes are on the crystal's structure and ground state.", "DFT often gives a metal weak moments that the real one lacks, so this one's may not be real."]}, "run_times": {"this_property": ["Our DFT code, r²SCAN single point with density of states (14 atoms, 308 k-points, 1,911-point k-mesh for the density of states, spin-polarised): 2.0 min on 16 vCPUs (AMD EPYC)."]}}